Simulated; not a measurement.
{"formula": "Fr2S2O6", "space_group": "P6_3mc", "property": "Bader charges", "method": {"name": "r²SCAN, with Bader's analysis of the density", "program": "our DFT code", "known_error": "In our tests on over 100 crystals, our DFT code's and VASP's mean charges of an element differed by 0.01 e in the median, and by about 0.3 e at most, in perchlorates, where our DFT code's match a calculation with all the electrons."}, "notes": ["A Bader charge is not an oxidation state: in a salt it's usually smaller, and in an alloy it also counts how the atoms share the space.", "Our own script averages the atoms' charges, and gives any maximum of the density on a bond between two like atoms of a non-metal or metalloid to those atoms.", "The values leave out spin–orbit coupling.", "The remaining notes are on the crystal's structure and ground state.", "Nearly all the compounds of Fr from which the hull is built are copies of like elements' compounds, so a missing competing phase is likelier than usual.", "The gap in r²SCAN is typically 20 to 30% too narrow, by our tests."], "values": {"mean_charges_e": {"Fr": 0.94, "S": 3.28, "O": -1.41}, "mean_basin_volumes_Å3": {"Fr": 41.9, "S": 5.5, "O": 18.9}}, "structure": {"cell": {"a": 6.5, "c": 11.723}, "sites": [["Fr", "2a", 0, 0, 0], ["Fr", "2b", "1/3", "2/3", 0.2402], ["S", "2b", "1/3", "2/3", 0.7231], ["S", "2b", "1/3", "2/3", 0.907], ["O", "6c", 0.2074, 0.7926, 0.6933], ["O", "6c", 0.4589, 0.5411, 0.9393]], "relaxed_in": "r²SCAN", "starting_structure": "a guess, made by putting other elements into another crystal's structure, with its cell estimated from like compounds, by learned potentials and a fit to DFT's volumes"}, "ground_state": {"method": "r²SCAN", "program": "our DFT code", "energy_above_hull_meV_per_atom": 16, "magnetic_order": "none"}, "notes_on_the_results": {"notes": ["The basins leave out 3% of the cell, where the density is under 0.001 electrons per bohr³."]}, "run_times": {"this_property": ["Our DFT code, r²SCAN single point with Bader charges (20 atoms, 144 k-points): 64 s on 4 vCPUs (Intel Xeon)."]}}